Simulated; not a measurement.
{"material": "P4₂/mnm RuO₂(110) on F-43m BAs(100)", "family": "metals on semiconductors and insulators", "design": {"substrate": "BAs", "film": "RuO2", "fit": 1}, "method": "One abrupt interface between two stoichiometric slabs in vacuum, at 0 K, with the film strained to the substrate. Each crystal was relaxed beforehand in r²SCAN+rVV10 in VASP. The learned potential PET-MAD ranked its faces and endings, and with D3 chose the arrangement, and but for a ferromagnet set the film's thinning and inner displacements and each slab's far face, which DFT holds as they are. r²SCAN+rVV10 in our DFT code (PAW, 480 eV, dipole correction) relaxed up to 6 Å on each side of the interface, and the same atoms of each slab alone, for up to three pairs of endings. The values are those of the pair with the highest work of separation less what its two cuts cost in the potential. Band edges are those of the unstrained bulk crystals in HSE06, plus any spin–orbit shift from r²SCAN in VASP, lined up by the atoms' potentials in each slab's middle, and followed to the interface along any field there.", "check_against_measurements": {"summary": "The barriers were compared with published measurements on 249 pairs, whatever face was measured and with a pair's two barriers related by its measured gap, and were 0.45 eV off for electrons and 0.53 for holes (root mean square), with the largest misses on wide gaps. Their differences between two substrates under one metal beat predicting none, though for electrons only narrowly without the gaps of over 5 eV, but those between two metals on one substrate didn't: they were 0.44 eV off against 0.38, though 70% of those measured at 0.2 eV or more had the right sign. The works were compared with those of 62 pairs, mostly from liquid drops on ceramics or glass and then raised by 28% (the median by which the solid metals' calculated surface energies exceed their liquids' measured surface tensions), and were 0.76 J/m² too high on average, most of all on nitrides, SiC and diamond, and their differences were worse than predicting none (1.04 against 0.54 J/m²). The dipole is unchecked. Where two metals' barriers were calculated to differ by 0.65 eV or more, the measured difference was typically a third of that, so a ranking of metals is the calculation's, and may not hold in real contacts. The 25 electron barriers that were calculated at 0.6 eV or less, with 1.5 eV or more for holes, were 0.5 eV too low on average. About a fifth of the library was added after this comparison: most of its magnets, ordered alloys and semimetals, every crystal of over 24 atoms, and those with Pr, Nd or a noble gas. Eleven electron barriers with those metals, seven of them Cr's, were then 0.77 eV off, or 0.43 without Cr on BN, which was 2.2 eV too low. Three more were stopped unfinished.", "properties": {"electron barrier": {"bar": "missed, with an error in a change of substrate of 0.63 eV, against a bar of 0.40 and 1.31 for predicting no change", "least_change_taken_as_resolved": "0.65 eV"}, "hole barrier": {"bar": "missed, with an error in a change of substrate of 0.80 eV, against a bar of 0.40 and 1.71 for predicting no change", "least_change_taken_as_resolved": "0.8 eV"}}, "failed": {"a barrier's change between two metals on one substrate": "an error of 0.44 eV, against a bar of 0.40 and 0.38 for predicting no change", "work of separation": "an error in a change of 1.04 J/m², against a bar of 0.45 and 0.54 for predicting no change"}}, "warnings": ["Nothing tests whether the two crystals would react, or whether this interface could be grown. Other faces, endings or oxygen contents can give very different values."], "caution": "Some of these results are doubtful; see the notes after them.", "substrate": {"formula": "BAs", "space_group": "F-43m", "lattice_lengths_A": [4.78, 4.78, 4.78], "face": "(100)", "cells_in_the_ending": 4, "outer_planes_before_relaxing": "As₂, B₄ at 1.2 Å, As₄ at 2.4 Å", "hse06_gap_eV": 1.75, "spin_orbit_coupling_included": true, "bare_ionisation_energy_eV": 5.48, "bare_electron_affinity_eV": 3.73}, "film": {"formula": "RuO2", "space_group": "P4_2/mnm", "lattice_lengths_A": [4.469, 4.469, 3.11], "face": "(110)", "cells_in_the_ending": 1, "outer_planes_before_relaxing": "O, Ru₂O₂ at 1.2 Å, O at 2.5 Å", "bare_work_function_eV": 5.68}, "fit": "5 cells of RuO₂(110) on 8 of BAs(100), with [1-11] along [011], in 91.4 Å² and 280 atoms; the film is strained by −2.8% and −4.3% in the plane and +1.5% along its normal", "values": {"electron_barrier_eV": 1.57, "hole_barrier_eV": 0.19, "work_of_separation_J_per_m2": 2.25, "shortest_distance_across_A": 1.35, "interface_dipole_eV": 0.39}, "standard_errors": {"electron_barrier_eV": 0.2, "hole_barrier_eV": 0.2}, "definitions": {"electron_barrier_eV": "The substrate's conduction edge less the Fermi level.", "hole_barrier_eV": "The Fermi level less the substrate's valence edge.", "work_of_separation_J_per_m2": "The energy to part the interface into two relaxed slabs, with the film still strained.", "shortest_distance_across_A": "The shortest distance between an atom of the substrate and one of the film.", "interface_dipole_eV": "How far joining raises the film's levels against the substrate's, from where a common vacuum level puts them.", "standard_errors": "Rough allowances for tied endings, a field in a slab or charge in r²SCAN's bands. They aren't statistical, and leave out the method's own error."}, "search": ["the learned potential PET-MAD, with D3's dispersion, relaxed 32 placings of 2 pairs of endings, and has a work of separation of 2.39 J/m² for this one", "BAs(100) is made neutral by a partly filled outer plane, and ends, before relaxing and in 4 cells of its face, in As₂, B₄ at 1.2 Å, As₄ at 2.4 Å", "RuO₂ ends, before relaxing and in one cell of its face, in O, Ru₂O₂ at 1.2 Å, O at 2.5 Å"], "other_endings": ["in the same DFT with BAs ending in B₂, As₄ at 1.2 Å, B₄ at 2.4 Å, which ranks 1.02 J/m² behind: electron barrier 1.53 eV, hole barrier 0.23 eV, dipole +0.68 eV and work of separation 1.57 J/m²"], "bonding": "shortest distance across 1.35 Å (O–B, the film's atom first); contacts within 1.17 times their covalent radii and 0.7 Å of both atoms' shortest: O–B 2.2 per nm² at 1.35–1.39 Å, O–As 3.3 per nm² at 1.76–1.86 Å, Ru–As 2.2 per nm² at 2.31–2.51 Å", "structure": {"cell_A": [[6.761, 0.0, 0.0], [0.0, 13.521, 0.0], [0.0, 0.0, 50.4]], "symbols": "As As B B B B As As As As B B B B As As As As B B B B As As As As B B B B As As As As B B B B As As As As B B B B As As As As B B B B As As As As B B B B As As As As B B B B As As As As B B B B As As As As B B B B As As As As B B B B As As As As B B B B As As As As B B B B As As As As B B B B As As As As B B B B As As As As B B B B As As As As B B B B As As As As B B B B As As As As B B B B As As O Ru Ru O O O O Ru Ru O O O O Ru Ru O O O O Ru Ru O O O O Ru Ru O O O O Ru Ru O O O O Ru Ru O O O O Ru Ru O O O O Ru Ru O O O O Ru Ru O O O O Ru Ru O O O O Ru Ru O O O O Ru Ru O O O O Ru Ru O O O O Ru Ru O O O O Ru Ru O O O O Ru Ru O O O O Ru Ru O O O O Ru Ru O O O O Ru Ru O O O", "substrate_atoms": 160, "positions_from_the_learned_potential_A": [[3.38, 2.13, 6.57], [3.38, 4.65, 6.57], [4.37, 5.01, 8.31], [4.37, 1.76, 8.31], [2.39, 5.01, 8.31], [2.39, 1.76, 8.31], [5.02, 3.38, 9.32], [4.97, 0.0, 9.19], [1.74, 3.38, 9.32], [1.8, 0.0, 9.19], [0.0, 0.0, 10.33], [6.76, 3.38, 10.44], [3.38, 0.0, 10.56], [3.38, 3.38, 10.63], [0.0, 5.09, 11.63], [0.0, 1.68, 11.63], [3.38, 5.08, 11.74], [3.38, 1.68, 11.73], [1.69, 1.69, 12.87], [1.69, 5.07, 12.87], [5.07, 1.69, 12.87], [5.07, 5.07, 12.87], [1.69, 0.0, 14.07], [1.69, 3.38, 14.07], [5.07, 0.0, 14.07], [5.07, 3.38, 14.07], [3.38, 3.38, 15.26], [3.38, 0.0, 15.26], [0.0, 3.38, 15.26], [0.0, 0.0, 15.26], [3.38, 1.69, 16.46], [3.38, 5.07, 16.46], [0.0, 1.69, 16.46], [0.0, 5.07, 16.46], [5.07, 5.07, 17.65], [5.07, 1.69, 17.65], [1.69, 5.07, 17.65], [1.69, 1.69, 17.65], [5.07, 3.38, 18.85], [5.07, 0.0, 18.85], [1.69, 3.38, 18.85], [1.69, 0.0, 18.85], [0.0, 0.0, 20.04], [0.0, 3.38, 20.04], [3.38, 0.0, 20.04], [3.38, 3.38, 20.04], [0.0, 5.07, 21.24], [0.0, 1.69, 21.24], [3.38, 5.07, 21.24], [3.38, 1.69, 21.24], [1.69, 1.69, 22.43], [1.69, 5.07, 22.43], [5.07, 1.69, 22.43], [5.07, 5.07, 22.43], [1.69, 0.0, 23.63], [1.69, 3.38, 23.63], [5.07, 0.0, 23.63], [5.07, 3.38, 23.63], [3.38, 3.38, 24.82], [3.38, 0.0, 24.82], [0.0, 3.38, 24.82], [0.0, 0.0, 24.82], [3.4, 1.7, 26.06], [3.36, 5.07, 26.03], [0.02, 1.7, 26.01], [6.74, 5.07, 26.03], [5.04, 5.11, 27.24], [5.15, 1.76, 27.24], [1.67, 5.03, 27.23], [1.67, 1.69, 27.24], [5.09, 3.47, 28.49], [5.1, 0.03, 28.33], [1.56, 3.37, 28.47], [1.7, 13.45, 28.34], [0.0, 12.68, 29.11], [6.35, 4.27, 30.04], [3.3, 6.76, 29.53], [3.34, 3.38, 29.52], [3.24, 5.07, 30.6], [3.06, 1.68, 30.65], [3.38, 8.89, 6.57], [3.38, 11.41, 6.57], [4.37, 11.77, 8.31], [4.37, 8.52, 8.31], [2.39, 11.77, 8.31], [2.39, 8.52, 8.31], [5.02, 10.15, 9.32], [4.97, 6.77, 9.19], [1.74, 10.14, 9.32], [1.8, 6.76, 9.19], [0.0, 6.76, 10.33], [6.76, 10.14, 10.44], [3.38, 6.76, 10.56], [3.38, 10.14, 10.63], [0.0, 11.85, 11.63], [0.0, 8.44, 11.63], [3.38, 11.84, 11.74], [3.38, 8.44, 11.73], [1.69, 8.45, 12.87], [1.69, 11.83, 12.87], [5.07, 8.45, 12.87], [5.07, 11.83, 12.87], [1.69, 6.76, 14.07], [1.69, 10.14, 14.07], [5.07, 6.76, 14.07], [5.07, 10.14, 14.07], [3.38, 10.14, 15.26], [3.38, 6.76, 15.26], [0.0, 10.14, 15.26], [0.0, 6.76, 15.26], [3.38, 8.45, 16.46], [3.38, 11.83, 16.46], [0.0, 8.45, 16.46], [0.0, 11.83, 16.46], [5.07, 11.83, 17.65], [5.07, 8.45, 17.65], [1.69, 11.83, 17.65], [1.69, 8.45, 17.65], [5.07, 10.14, 18.85], [5.07, 6.76, 18.85], [1.69, 10.14, 18.85], [1.69, 6.76, 18.85], [0.0, 6.76, 20.04], [0.0, 10.14, 20.04], [3.38, 6.76, 20.04], [3.38, 10.14, 20.04], [0.0, 11.83, 21.24], [0.0, 8.45, 21.24], [3.38, 11.83, 21.24], [3.38, 8.45, 21.24], [1.69, 8.45, 22.43], [1.69, 11.83, 22.43], [5.07, 8.45, 22.43], [5.07, 11.83, 22.43], [1.69, 6.76, 23.63], [1.69, 10.14, 23.63], [5.07, 6.76, 23.63], [5.07, 10.14, 23.63], [3.38, 10.14, 24.82], [3.38, 6.76, 24.82], [0.0, 10.14, 24.82], [0.0, 6.76, 24.82], [3.37, 8.44, 26.07], [3.38, 11.83, 25.93], [6.76, 8.44, 26.01], [0.0, 11.83, 25.97], [5.03, 11.86, 27.09], [5.11, 8.41, 27.23], [1.73, 11.79, 27.11], [1.62, 8.41, 27.28], [5.13, 10.17, 28.3], [5.11, 6.77, 28.52], [1.73, 10.16, 28.42], [1.57, 6.68, 28.48], [0.07, 6.03, 29.98], [0.03, 11.0, 29.11], [3.39, 13.49, 29.47], [3.49, 10.13, 29.51], [4.0, 11.81, 30.49], [3.44, 8.46, 30.71], [0.39, 13.29, 43.83], [3.11, 11.93, 42.48], [1.08, 1.11, 42.69], [2.74, 0.28, 42.64], [4.82, 12.76, 42.63], [0.4, 13.28, 41.37], [3.11, 11.93, 40.6], [0.4, 13.28, 39.42], [3.78, 13.28, 39.36], [5.44, 12.45, 39.39], [2.12, 0.59, 39.39], [3.11, 11.93, 38.11], [0.41, 13.28, 37.44], [3.09, 11.92, 36.19], [1.09, 1.12, 36.18], [2.76, 0.29, 36.17], [4.82, 12.76, 36.17], [0.39, 13.28, 34.95], [3.02, 11.91, 34.27], [0.4, 13.27, 33.06], [3.77, 13.32, 33.11], [5.42, 12.49, 33.04], [2.11, 0.56, 33.11], [2.88, 12.0, 31.84], [1.74, 2.47, 43.83], [4.46, 1.11, 42.48], [2.43, 3.82, 42.69], [4.09, 2.99, 42.64], [6.17, 1.95, 42.63], [1.76, 2.47, 41.37], [4.46, 1.11, 40.6], [1.75, 2.47, 39.42], [5.13, 2.47, 39.36], [0.03, 1.64, 39.39], [3.47, 3.3, 39.39], [4.46, 1.12, 38.11], [1.76, 2.46, 37.44], [4.48, 1.13, 36.18], [2.44, 3.82, 36.17], [4.11, 3.0, 36.17], [6.2, 1.96, 36.19], [1.73, 2.5, 34.91], [4.56, 1.2, 34.23], [1.84, 2.43, 32.96], [5.24, 2.53, 32.96], [0.11, 1.63, 32.84], [3.56, 3.3, 32.99], [4.47, 1.19, 31.69], [3.1, 5.17, 43.83], [5.81, 3.82, 42.48], [3.78, 6.52, 42.69], [5.45, 5.69, 42.64], [0.76, 4.65, 42.63], [3.11, 5.17, 41.37], [5.81, 3.82, 40.6], [3.11, 5.17, 39.42], [6.48, 5.17, 39.36], [1.39, 4.34, 39.39], [4.82, 6.0, 39.39], [5.81, 3.82, 38.11], [3.11, 5.17, 37.44], [5.83, 3.83, 36.16], [3.78, 6.52, 36.18], [5.44, 5.69, 36.19], [0.79, 4.66, 36.18], [3.12, 5.17, 34.92], [5.9, 3.88, 34.21], [3.13, 5.16, 32.9], [6.52, 5.19, 32.87], [1.41, 4.3, 32.88], [4.86, 6.06, 32.84], [6.08, 3.87, 31.3], [4.45, 7.88, 43.83], [0.4, 6.52, 42.48], [5.13, 9.23, 42.69], [0.04, 8.39, 42.64], [2.12, 7.36, 42.63], [4.46, 7.87, 41.37], [0.4, 6.52, 40.6], [4.46, 7.88, 39.42], [1.08, 7.87, 39.36], [2.74, 7.04, 39.39], [6.18, 8.71, 39.39], [0.4, 6.52, 38.11], [4.46, 7.87, 37.44], [0.4, 6.52, 36.15], [5.12, 9.21, 36.18], [0.02, 8.38, 36.2], [2.12, 7.34, 36.16], [4.51, 7.84, 34.92], [0.33, 6.52, 34.19], [4.38, 7.92, 32.94], [1.0, 7.83, 32.88], [2.67, 7.01, 32.98], [6.11, 8.74, 32.75], [0.27, 6.48, 31.27], [5.8, 10.58, 43.83], [1.75, 9.23, 42.48], [6.49, 11.93, 42.69], [1.39, 11.1, 42.64], [3.47, 10.06, 42.63], [5.81, 10.58, 41.37], [1.75, 9.23, 40.6], [5.81, 10.58, 39.42], [2.43, 10.58, 39.36], [4.09, 9.75, 39.39], [0.77, 11.41, 39.39], [1.75, 9.23, 38.11], [5.82, 10.58, 37.44], [1.73, 9.2, 36.17], [6.48, 11.92, 36.19], [1.38, 11.08, 36.19], [3.46, 10.04, 36.16], [5.83, 10.55, 34.93], [1.63, 9.13, 34.2], [5.72, 10.6, 33.04], [2.32, 10.52, 33.04], [4.01, 9.79, 33.11], [0.68, 11.38, 32.88], [1.88, 9.06, 31.51]], "relaxed_positions_A": [[3.38, 2.13, 6.57], [3.38, 4.65, 6.57], [4.37, 5.01, 8.31], [4.37, 1.76, 8.31], [2.39, 5.01, 8.31], [2.39, 1.76, 8.31], [5.02, 3.38, 9.32], [4.97, 0.0, 9.19], [1.74, 3.38, 9.32], [1.8, 0.0, 9.19], [0.0, 0.0, 10.33], [6.76, 3.38, 10.44], [3.38, 0.0, 10.56], [3.38, 3.38, 10.63], [0.0, 5.09, 11.63], [0.0, 1.68, 11.63], [3.38, 5.08, 11.74], [3.38, 1.68, 11.73], [1.69, 1.69, 12.87], [1.69, 5.07, 12.87], [5.07, 1.69, 12.87], [5.07, 5.07, 12.87], [1.69, 0.0, 14.07], [1.69, 3.38, 14.07], [5.07, 0.0, 14.07], [5.07, 3.38, 14.07], [3.38, 3.38, 15.26], [3.38, 0.0, 15.26], [0.0, 3.38, 15.26], [0.0, 0.0, 15.26], [3.38, 1.69, 16.46], [3.38, 5.07, 16.46], [0.0, 1.69, 16.46], [0.0, 5.07, 16.46], [5.07, 5.07, 17.65], [5.07, 1.69, 17.65], [1.69, 5.07, 17.65], [1.69, 1.69, 17.65], [5.07, 3.38, 18.85], [5.07, 0.0, 18.85], [1.69, 3.38, 18.85], [1.69, 0.0, 18.85], [0.0, 0.0, 20.04], [0.0, 3.38, 20.04], [3.38, 0.0, 20.04], [3.38, 3.38, 20.04], [0.0, 5.07, 21.24], [0.0, 1.69, 21.24], [3.38, 5.07, 21.24], [3.38, 1.69, 21.24], [1.69, 1.69, 22.43], [1.69, 5.07, 22.43], [5.07, 1.69, 22.43], [5.07, 5.07, 22.43], [1.69, 0.0, 23.63], [1.69, 3.38, 23.63], [5.07, 0.0, 23.63], [5.07, 3.38, 23.63], [3.38, 3.38, 24.82], [3.38, 0.0, 24.82], [0.0, 3.38, 24.82], [0.0, 0.0, 24.82], [3.4, 1.7, 26.06], [3.37, 5.07, 26.03], [0.03, 1.7, 26.02], [6.74, 5.07, 26.03], [5.04, 5.12, 27.23], [5.15, 1.76, 27.25], [1.68, 5.03, 27.22], [1.68, 1.68, 27.25], [5.08, 3.48, 28.47], [5.11, 0.03, 28.34], [1.57, 3.36, 28.46], [1.72, 13.44, 28.37], [0.01, 12.68, 29.15], [6.32, 4.3, 30.04], [3.31, 6.77, 29.56], [3.33, 3.38, 29.54], [3.24, 5.07, 30.61], [3.07, 1.69, 30.68], [3.38, 8.89, 6.57], [3.38, 11.41, 6.57], [4.37, 11.77, 8.31], [4.37, 8.52, 8.31], [2.39, 11.77, 8.31], [2.39, 8.52, 8.31], [5.02, 10.15, 9.32], [4.97, 6.77, 9.19], [1.74, 10.14, 9.32], [1.8, 6.76, 9.19], [0.0, 6.76, 10.33], [6.76, 10.14, 10.44], [3.38, 6.76, 10.56], [3.38, 10.14, 10.63], [0.0, 11.85, 11.63], [0.0, 8.44, 11.63], [3.38, 11.84, 11.74], [3.38, 8.44, 11.73], [1.69, 8.45, 12.87], [1.69, 11.83, 12.87], [5.07, 8.45, 12.87], [5.07, 11.83, 12.87], [1.69, 6.76, 14.07], [1.69, 10.14, 14.07], [5.07, 6.76, 14.07], [5.07, 10.14, 14.07], [3.38, 10.14, 15.26], [3.38, 6.76, 15.26], [0.0, 10.14, 15.26], [0.0, 6.76, 15.26], [3.38, 8.45, 16.46], [3.38, 11.83, 16.46], [0.0, 8.45, 16.46], [0.0, 11.83, 16.46], [5.07, 11.83, 17.65], [5.07, 8.45, 17.65], [1.69, 11.83, 17.65], [1.69, 8.45, 17.65], [5.07, 10.14, 18.85], [5.07, 6.76, 18.85], [1.69, 10.14, 18.85], [1.69, 6.76, 18.85], [0.0, 6.76, 20.04], [0.0, 10.14, 20.04], [3.38, 6.76, 20.04], [3.38, 10.14, 20.04], [0.0, 11.83, 21.24], [0.0, 8.45, 21.24], [3.38, 11.83, 21.24], [3.38, 8.45, 21.24], [1.69, 8.45, 22.43], [1.69, 11.83, 22.43], [5.07, 8.45, 22.43], [5.07, 11.83, 22.43], [1.69, 6.76, 23.63], [1.69, 10.14, 23.63], [5.07, 6.76, 23.63], [5.07, 10.14, 23.63], [3.38, 10.14, 24.82], [3.38, 6.76, 24.82], [0.0, 10.14, 24.82], [0.0, 6.76, 24.82], [3.37, 8.44, 26.07], [3.38, 11.83, 25.94], [6.76, 8.44, 26.02], [0.0, 11.83, 25.97], [5.03, 11.86, 27.1], [5.11, 8.42, 27.23], [1.72, 11.79, 27.13], [1.63, 8.41, 27.3], [5.12, 10.17, 28.3], [5.11, 6.77, 28.52], [1.72, 10.16, 28.44], [1.58, 6.66, 28.47], [0.07, 6.05, 29.96], [0.01, 11.0, 29.16], [3.42, 13.49, 29.51], [3.48, 10.13, 29.53], [4.03, 11.79, 30.55], [3.4, 8.46, 30.73], [0.39, 13.29, 43.86], [3.11, 11.94, 42.51], [1.08, 1.12, 42.72], [2.74, 0.29, 42.67], [4.82, 12.77, 42.66], [0.4, 13.29, 41.4], [3.11, 11.94, 40.63], [0.4, 13.29, 39.45], [3.78, 13.29, 39.39], [5.44, 12.46, 39.42], [2.12, 0.6, 39.42], [3.11, 11.94, 38.15], [0.41, 13.28, 37.48], [3.1, 11.93, 36.22], [1.1, 1.12, 36.21], [2.76, 0.3, 36.2], [4.83, 12.76, 36.19], [0.4, 13.29, 34.99], [3.03, 11.93, 34.31], [0.37, 13.29, 33.09], [3.77, 13.35, 33.15], [5.39, 12.49, 33.08], [2.09, 0.57, 33.11], [2.93, 11.99, 31.91], [1.75, 2.47, 43.86], [4.46, 1.12, 42.51], [2.43, 3.82, 42.72], [4.09, 2.99, 42.67], [6.17, 1.95, 42.66], [1.76, 2.47, 41.4], [4.46, 1.12, 40.63], [1.75, 2.47, 39.45], [5.13, 2.47, 39.39], [0.03, 1.64, 39.42], [3.47, 3.3, 39.42], [4.46, 1.12, 38.15], [1.76, 2.47, 37.48], [4.49, 1.14, 36.21], [2.45, 3.82, 36.2], [4.11, 3.01, 36.21], [6.21, 1.96, 36.21], [1.74, 2.5, 34.93], [4.54, 1.23, 34.27], [1.81, 2.45, 32.97], [5.24, 2.59, 32.99], [0.07, 1.63, 32.89], [3.53, 3.29, 32.98], [4.48, 1.21, 31.74], [3.1, 5.18, 43.86], [5.81, 3.82, 42.51], [3.78, 6.53, 42.72], [5.45, 5.69, 42.67], [0.77, 4.66, 42.66], [3.11, 5.18, 41.4], [5.81, 3.82, 40.63], [3.11, 5.18, 39.45], [6.49, 5.18, 39.39], [1.39, 4.35, 39.42], [4.83, 6.01, 39.42], [5.81, 3.82, 38.15], [3.11, 5.17, 37.48], [5.84, 3.84, 36.21], [3.78, 6.52, 36.2], [5.44, 5.7, 36.23], [0.8, 4.66, 36.21], [3.13, 5.17, 34.94], [5.89, 3.91, 34.25], [3.12, 5.17, 32.92], [6.51, 5.22, 32.91], [1.39, 4.32, 32.91], [4.85, 6.06, 32.86], [6.04, 3.9, 31.31], [4.45, 7.88, 43.86], [0.4, 6.53, 42.51], [5.13, 9.23, 42.72], [0.04, 8.4, 42.67], [2.12, 7.36, 42.66], [4.46, 7.88, 41.4], [0.4, 6.53, 40.63], [4.46, 7.88, 39.45], [1.08, 7.88, 39.39], [2.74, 7.05, 39.42], [6.18, 8.71, 39.42], [0.4, 6.53, 38.15], [4.46, 7.88, 37.48], [0.4, 6.52, 36.21], [5.12, 9.22, 36.21], [0.01, 8.39, 36.22], [2.13, 7.34, 36.2], [4.49, 7.85, 34.95], [0.32, 6.52, 34.25], [4.39, 7.91, 32.97], [0.97, 7.79, 32.89], [2.66, 7.03, 32.98], [6.12, 8.75, 32.77], [0.28, 6.48, 31.26], [5.8, 10.59, 43.86], [1.75, 9.23, 42.51], [6.49, 11.94, 42.72], [1.39, 11.1, 42.67], [3.47, 10.07, 42.66], [5.81, 10.58, 41.4], [1.75, 9.23, 40.63], [5.81, 10.58, 39.45], [2.43, 10.58, 39.39], [4.09, 9.75, 39.42], [0.77, 11.42, 39.42], [1.75, 9.23, 38.15], [5.82, 10.58, 37.48], [1.74, 9.21, 36.19], [6.48, 11.93, 36.22], [1.38, 11.09, 36.2], [3.46, 10.04, 36.18], [5.83, 10.56, 34.95], [1.63, 9.11, 34.22], [5.74, 10.61, 33.04], [2.32, 10.52, 33.08], [4.02, 9.81, 33.11], [0.7, 11.41, 32.94], [1.85, 9.06, 31.56]], "largest_force_eV_per_A": 0.05}, "notes_on_the_results": {"known_limit": "The crystals have begun to react or mix, which the values include, where atoms have lost at least half of their shortest bonds to their own crystal and are bonded to the other: 1 B of BAs (from As to O). Against measurements of liquid metals on crystals with a gap, this method's works of separation did worse than predicting no change. They are those of ideal, clean faces, and can be many times the measured ones, above all on diamond, SiC and nitrides. Where a line on other endings gives only their values, their warnings weren't printed. Such an ending may have a field, charge in its bands, next to no gap or rearranged atoms, as about half of those in a test of junctions did. Our DFT code often warns that a k-mesh, which is shifted off Γ, lacks the crystal's symmetry. For 107 bulk crystals with that warning, the HSE06 gaps were within 0.1 eV of VASP's. Its effect on the slabs is untested.", "warnings": ["Alone, the slab of BAs carries a field, by which its bare levels were moved 0.12 eV.", "Alone, the slab of BAs has states deep in its gap, as a face that isn't fully reconstructed does. Its bare levels, the dipole and the work may therefore be far from a real surface's.", "The Fermi level has reached r²SCAN's own valence band, whose carriers hold it back, so the barriers are less sure. The edges are read just behind the relaxed atoms."]}, "run_times": ["structure search with the learned potential PET-MAD and D3 (280 atoms): 731 s on 16 vCPUs (AMD EPYC).", "r²SCAN+rVV10 potentials and edges of a bulk crystal in our DFT code (2 atoms): 4 s on 16 vCPUs (AMD EPYC).", "HSE06 band edges of a bulk crystal in our DFT code (2 atoms): 8 s on 16 vCPUs (Intel Xeon).", "r²SCAN+rVV10 relaxation of a slab in our DFT code, 6 runs (120 to 280 atoms): 331 to 4,219 s each on 16 vCPUs (AMD EPYC).", "r²SCAN+rVV10 single point of a slab in our DFT code, 2 runs (280 atoms): 640 to 810 s each on 60 vCPUs (AMD EPYC).", "r²SCAN+rVV10 single point of a slab in our DFT code, 3 runs (120 to 160 atoms): 163 to 403 s each on 16 vCPUs (AMD EPYC, Intel Xeon)."]}